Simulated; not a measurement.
{"film": "amorphous Ga–Zn oxide (Ga:Zn = 2:1)", "defect": "a doubly ionised oxygen vacancy", "series": "Oxygen vacancies in whole cells of amorphous In–Ga–Zn oxides, from film to film", "method": "Plane-wave PAW DFT in our DFT code, at the one k-point (¼, ¼, ¼) and at the film's own fixed lattice. r²SCAN found the structures, with the middle of a smooth cutoff at 330 eV in the searches and then at 540 eV. HSE06, DD-PBE0 and HISS are single points at those structures, at 510 eV. DD-PBE0 has 1/ε∞ = 0.313 of exact exchange, by the film's calculated ε∞, and HISS is a double range-separated hybrid. An even number of electrons was relaxed without spin, and then tested for a lower magnetic state in r²SCAN, but not in the hybrids. \"HSE06, relaxed\" has each structure converged again in HSE06. The search alone was at the k-point (½, ½, ½). A site is named by the metals about its O in the perfect film. A vacancy's site is the O's place that is left over when all O are matched to those by the least movement. The vacancy was relaxed at every O, and again with each near O halfway into it. Further starts came from a learned potential, which relaxed nine hard shakes at every O, and annealed the 16 lowest sites for 16 ps at up to 900 K. The neutral vacancy was relaxed at every O and about the lowest ionised forms, with metals drawn together, but had no anneal of its own, which may raise the level. A neutral form counts only if it keeps its electrons, though one that gives them to the conduction band may lie lower. A minimum or a hop wasn't kept if its atoms that move over 0.5 Å (16 or more, for a neutral form) form a chain across the cell, and so join their own images. A glass can relax for good when it's disturbed. So at low or limiting minima the defect was undone and the film relaxed, and any gain of over 0.05 eV was added back there, and at each minimum that is nearer to that film than to the first. That test can miss a gain, so a low site may still owe some of its depth to one. It can also find a gain that a form hadn't taken, which puts that form too high. A vacancy's O was put back in its own place and in other holes, 24 of them for the lowest sites. Hops between those minima were then tried in rounds, the likeliest to carry the flow first, by nudged elastic bands, and each saddle was converged and relaxed down both sides. It gets the lesser of their gains, and lies no lower than either. A converged elastic band also joins its own ends, at its top, and a low one that failed to was run longer, with twice the images. A band can step over a narrow saddle or a gain, or pass through a minimum or a hop that spans the cell, and so may join its ends too low. A minimum's chain across the cell was counted from the first film. But once the search had ended, up to two refused minima of charge +2 were tested further, if they lay over 0.05 eV under the lowest and had no chain as counted from a film that had relaxed for good. Each was kept if it stayed that low after more tests for a gain, and also after allowing for its change against plain vacancies in a cell four times as large. A gain that those tests found was also added back at any kept minimum that is nearer to its film than to every earlier one. The long-range barrier is the top of the lowest way that was found from a site to its own periodic image, over the cell's lowest site, without the zero-point energy. The diffusivity D is that of one defect in equilibrium on the whole periodic network, as the mean of three axes. The search aims at the lowest way in any direction, so D is often that of one channel, which repeats from cell to cell. Rates are from harmonic transition-state theory with quantum modes and no thermal expansion, times Skodje and Truhlar's tunnelling factor for a parabolic barrier. A prefactor is one saddle's rate divided by exp(−barrier/kT), so it includes the zero-point energy, which the barrier leaves out. Every method's rate has r²SCAN's prefactor, in which any other mode within 15 cm⁻¹ of zero counts as 15. The modes are the whole cell's, at the search's settings. A site's share of the time includes its vibrations' free energy, and a rate from the lowest site counts only for that site's share. Only the sites and saddles that matter most were converged at 540 eV, and have their own hybrids and modes. The rest keep the search's energies, moved as those moved on average, though a hybrid can reorder them by a few tenths of an eV. A linear fit of ours, of the hybrids' energies to interatomic distances, then picked any further minima of charge +2 that a hybrid might put under the lowest, and up to three of those were converged too. One was passed over if it lay in another relaxed film, or if its own or a neighbour's undoing showed a gain in r²SCAN, or by that fit one of over half its depth in a hybrid. No value is the fit's. It also picked saddles to converge, where their assumed heights made a hybrid's way across seem too low or too high. A step's free energy is never taken as lower than that of either end. Where unconverged minima more than halved D in that way, the weightiest were converged too. A missed hop would make D too low, and a missed deeper site too high. A real film also has rarer and deeper sites than one cell, and other defects that trap, so fewer defects should move more slowly there. A formation energy has the Fermi level at the same method's conduction edge, with the atoms at rest, counts O from ½O₂ and H from ½H₂, and has Kumagai and Oba's correction for a charge's images, as the mean over the cell's converged structures at that charge. The level is the Fermi level at which the lowest forms that were found at the two charges tie, wherever they lie in the cell. It's counted from that edge, so one in the gap is negative. D is the vacancy's, as the net flow of O that it carries, and not a tracer's. D at the edge is for the Fermi level at the conduction edge, if the ionised vacancy freely becomes the cell's lowest neutral one, which is assumed not to move. That one's hops would raise it, and a lower neutral form would lower it. It leaves out the charge +1, and the change in vibrations between those two. In, Ga and Zn count as bonded to O within 2.65, 2.35 and 2.5 Å, and to H within 2.45, 2.2 and 2.25. A bond to O is broken or made if it passes that by 0.15 Å on both sides.", "film's_making": "The film is modelled by 8 cubic, periodic and stoichiometric cells of 168 atoms, with no surface and no hydrogen of their own. A learned potential cooled each from a melt, at 10 K/ps from 1,900 to 700 K, at no pressure. r²SCAN relaxed the cells to zero pressure, though a cube keeps a shear stress of about 1 GPa, and aged them: it put a vacancy (neutral, and +2) or a proton at each O, or a hydride beside each metal atom, relaxed, undid that and relaxed again, and kept any form that was over 0.04 eV lower with no O–O or metal–metal bond. A wider search can still find lower ones. A sputtered or ALD film isn't made so, and its structure may differ.", "known_errors": "An ionised vacancy's change fills much of so small a cell, so one cell's figures are rough. In six cells of different compositions, r²SCAN's search went on with more starts at every O, about 65% more hops and a longer anneal at 1,000 K. That found a lower way across in three, by 0.10 to 0.32 eV, and moved the barrier by 0.13 eV (root mean square; 9%) and D at 300 °C by 0.9 of a decade. In 12 cells the lowest site and the two weightiest saddles were converged again in a cell eight times as large, in r²SCAN at the lower cutoff and with no new search. The heights of 19 saddles moved by 0.27 eV (root mean square; 19% of the mean barrier), and by up to 0.8, while 5 didn't converge. None of those cells was of lowered density. A minimum that is nearer to several relaxed films than to the first takes the greatest of their gains, which may be too much. At the search's own sites every method takes r²SCAN's gain, which the lowest has in about a third of the cells. Some of a site's depth in a hybrid may be a gain of the film's that r²SCAN lacks. The remaining tests were of single hops in such films. At the full cutoff and with opposite finite differences, 12 hops' r²SCAN prefactors moved by 0.08 of a decade (root mean square; 20%), but the harmonic approximation itself wasn't tested. At the same structures, 31 r²SCAN barriers differed in VASP by 0.05 eV (root mean square; 6%). Against the RPA at the same structures, 36 barriers of defects with H were on average 12% lower in r²SCAN, and 7 to 8% in HSE06 and DD-PBE0, while HISS's scattered by 12%. For 24 of bare vacancies, the root mean square difference was 5% in HSE06 and DD-PBE0, 10% in r²SCAN and 14% in HISS.", "lab_check": "We found no measured barrier or rate that is known to be this defect's, so these values are unchecked. Models of films' anneals and transistors' drift that were built on like calculations have missed their tests against measurements.", "cell": {"name": "cell 7", "atoms": "Ga48 Zn24 O96", "side_Å": 12.9, "film's_density_g/cm³": 5.08, "defects_per_cm³": "5e+20"}, "search": "728 relaxations and 630 tried hops gave 662 minima and 311 saddles that were kept. Of those, 5 sites and 10 tops were converged at 540 eV and kept, which in r²SCAN at 300 °C have 99% of the defect's time and 88% of the resistance. The main ones are given.", "lowest_sites": [{"site": "O 117 (GaZn2)", "film's_change": {"furthest_move": "O by 1.46 Å", "move_over_0.5_Å": "11 O, 3 Ga and 3 Zn", "bonds_broken": "5 Ga–O and 2 Zn–O", "bonds_made": "2 Ga–O and 6 Zn–O"}, "over_the_lowest_eV": {"r²SCAN": 0.0, "HSE06": 0.0, "DD-PBE0": 0.0, "HISS": 0.0, "HSE06, relaxed": 0.0}, "share_of_the_defect's_time_in_r²SCAN": {"100 °C": "62%", "400 °C": "60%"}, "notes": ["Here or in a minimum beside it the film itself has relaxed for good, for which 0.53 eV, from the search, was added to every method's energy."]}, {"site": "O 105 (Ga3)", "film's_change": {"furthest_move": "O by 1.51 Å", "move_over_0.5_Å": "16 O, 3 Ga and 4 Zn", "bonds_broken": "4 Ga–O and 4 Zn–O", "bonds_made": "4 Ga–O and 5 Zn–O"}, "over_the_lowest_eV": {"r²SCAN": 0.0, "HSE06": 0.01, "DD-PBE0": 0.04, "HISS": 0.07, "HSE06, relaxed": 0.02}, "share_of_the_defect's_time_in_r²SCAN": {"100 °C": "36%", "400 °C": "31%"}, "notes": ["Here or in a minimum beside it the film itself has relaxed for good, for which 0.53 eV, from the search, was added to every method's energy."]}], "lowest_way_across_in_r²SCAN": {"steps": 20, "sites": "O 84 (GaZn2), O 92 (GaZn3), O 113 (GaZn2), O 136 (Ga2Zn), O 131 (Ga2Zn), O 105 (Ga3), O 117 (GaZn2), O 105 (Ga3), O 84 (GaZn2)"}, "limiting_steps": [{"step": "the film rearranges about the defect", "top": "a saddle", "sites": ["Ga3", "GaZn2"], "O_moves_Å": 0.89, "film's_change": {"furthest_move": "Ga by 1.03 Å", "move_over_0.5_Å": "1 Ga, 3 O and 6 Zn", "bonds_broken": "1 Ga–O and 6 Zn–O", "bonds_made": "2 Ga–O and 4 Zn–O"}, "moving_O's_metals": "Zn at 1.98 Å (4 O), Zn at 1.99 Å (5 O), Zn at 2.03 Å (4 O), Zn at 2.22 Å (4 O)", "imaginary_wavenumber_cm⁻¹": 30, "over_the_lowest_site_eV": {"r²SCAN": 1.65, "HISS": 2.1}, "prefactor_from_r²SCAN's_lowest_site_THz": {"100 °C": 64.0, "200 °C": 53.0, "300 °C": 47.0, "400 °C": 45.0}, "share_of_the_network's_resistance_in_r²SCAN": {"100 °C": "41%", "400 °C": "20%"}, "sets_the_barrier_in": ["r²SCAN", "HSE06", "DD-PBE0", "HSE06, relaxed"], "notes": ["Here or in a minimum beside it the film itself has relaxed for good, for which 0.12 eV, from the search, was added to every method's energy."]}, {"step": "the film rearranges about the defect", "top": "a saddle", "sites": ["GaZn2"], "O_moves_Å": 1.25, "film's_change": {"furthest_move": "O by 1.25 Å", "move_over_0.5_Å": "4 O, 2 Ga and 2 Zn", "bonds_broken": "2 Ga–O and 1 Zn–O", "bonds_made": "2 Ga–O and 2 Zn–O"}, "moving_O's_metals": "Ga at 1.83 Å (4 O), Ga at 1.91 Å (5 O), Zn at 2.04 Å (4 O)", "imaginary_wavenumber_cm⁻¹": 37, "over_the_lowest_site_eV": {"r²SCAN": 1.65, "HSE06": 1.87}, "prefactor_from_r²SCAN's_lowest_site_THz": {"100 °C": 64.0, "200 °C": 52.0, "300 °C": 47.0, "400 °C": 44.0}, "share_of_the_network's_resistance_in_r²SCAN": {"100 °C": "32%", "400 °C": "16%"}, "notes": ["Here, a run in relaxed HSE06 failed."]}, {"step": "the film rearranges about the defect", "top": "a saddle", "sites": ["Ga2Zn"], "O_moves_Å": 0.88, "film's_change": {"furthest_move": "O by 0.88 Å", "move_over_0.5_Å": "1 O and 1 Zn", "bonds_broken": "1 Ga–O", "bonds_made": "1 Zn–O"}, "imaginary_wavenumber_cm⁻¹": 130, "over_the_lowest_site_eV": {"r²SCAN": 1.62, "HSE06": 1.81, "HSE06, relaxed": 1.81}, "prefactor_from_r²SCAN's_lowest_site_THz": {"100 °C": 120.0, "200 °C": 81.0, "300 °C": 64.0, "400 °C": 56.0}, "share_of_the_network's_resistance_in_r²SCAN": {"100 °C": "14%", "400 °C": "18%"}}, {"step": "the film rearranges about the defect", "top": "a saddle", "sites": ["GaZn2"], "O_moves_Å": 0.52, "film's_change": {"furthest_move": "Ga by 1.22 Å", "move_over_0.5_Å": "1 Ga and 1 O", "bonds_broken": "1 Ga–O", "bonds_made": "1 Ga–O"}, "moving_O's_metals": "Zn at 1.92 Å (4 O), Ga at 1.96 Å (4 O), Zn at 1.98 Å (5 O)", "imaginary_wavenumber_cm⁻¹": 102, "over_the_lowest_site_eV": {"r²SCAN": 1.62, "HSE06": 1.77, "HSE06, relaxed": 1.77}, "prefactor_from_r²SCAN's_lowest_site_THz": {"100 °C": 86.0, "200 °C": 62.0, "300 °C": 52.0, "400 °C": 47.0}, "share_of_the_network's_resistance_in_r²SCAN": {"100 °C": "0%", "400 °C": "0%"}, "sets_the_barrier_in": ["HISS"]}], "long-range_barrier_eV": {"r²SCAN": 1.65, "HISS": 2.14}, "its_range_across_methods": {"eV": 0.49, "percent_of_their_mean": 26}, "that_barrier_plus_the_lowest_site's_formation_energy_eV": {"r²SCAN": 4.35, "HISS": 5.77}, "plainly_relaxed_vacancies_over_the_lowest_site_in_r²SCAN_eV": {"least": 0.29, "median": 2.43}, "level_(+2/0)_between_the_lowest_forms,_from_the_conduction_edge_eV": {"r²SCAN": 0.19, "HSE06": -0.01, "DD-PBE0": -0.52, "HISS": -0.26, "HSE06, relaxed": -0.03}, "diffusivity": {"100 °C": {"log10_of_D_in_cm²/s": {"r²SCAN": -22.8, "HSE06": -24.9, "DD-PBE0": -26.8, "HISS": -29.4, "HSE06, relaxed": -24.9}, "range_in_decades": 6.7, "log10_of_D_at_the_edge": {"r²SCAN": -22.8, "HSE06": -25.3, "DD-PBE0": -40.6, "HISS": -36.3, "HSE06, relaxed": -25.8}}, "200 °C": {"log10_of_D_in_cm²/s": {"r²SCAN": -18.2, "HSE06": -19.9, "DD-PBE0": -21.4, "HISS": -23.5, "HSE06, relaxed": -19.9}, "range_in_decades": 5.3, "log10_of_D_at_the_edge": {"r²SCAN": -18.2, "HSE06": -20.3, "DD-PBE0": -32.3, "HISS": -29.0, "HSE06, relaxed": -20.6}}, "300 °C": {"log10_of_D_in_cm²/s": {"r²SCAN": -15.3, "HSE06": -16.6, "DD-PBE0": -17.9, "HISS": -19.7, "HSE06, relaxed": -16.7}, "range_in_decades": 4.4, "log10_of_D_at_the_edge": {"r²SCAN": -15.3}}, "400 °C": {"log10_of_D_in_cm²/s": {"r²SCAN": -13.3, "HSE06": -14.4, "DD-PBE0": -15.4, "HSE06, relaxed": -14.4}, "range_in_decades": 3.8, "log10_of_D_at_the_edge": {"r²SCAN": -13.3, "HSE06": -14.7, "DD-PBE0": -23.1, "HISS": -20.8, "HSE06, relaxed": -14.9}}}, "Arrhenius_fit_of_D": {"activation_energy_eV": {"r²SCAN": 1.58, "HISS": 2.06}, "log10_of_D0_in_cm²/s": {"r²SCAN": -1.4, "HSE06": -1.3, "DD-PBE0": -1.3, "HISS": -1.6, "HSE06, relaxed": -1.3}}, "notes": ["The defect was undone at 78 minima of charge +2, and gains of up to 0.69 eV were added back at 86 of all 662. Without that, r²SCAN's barrier in the search would be 2.12 eV and not 1.64.", "In the search's r²SCAN a refused minimum lay 0.42 eV (26% of the long-range barrier) under the lowest site, in a film that had relaxed for good, with the gain that was then known added back. It wasn't kept, as its own or a neighbouring minimum's test found a still lower film, though it may not have taken all that gain.", "At 1 of the converged sites and tops the run in relaxed HSE06 failed or moved away, so the HSE06 single point stands in, plus the others' mean change on relaxing."], "run_times": ["rough r²SCAN relaxations of a search, in our DFT code (168 atoms): 43 s on 8 vCPUs (AMD EPYC).", "rough r²SCAN searches for saddles, from guesses or nudged elastic bands, with their descents, in our DFT code, 210 runs (167 atoms): 25 to 126 s each on one H200.", "rough r²SCAN relaxations of a search, in our DFT code, 248 runs (168 atoms): 7 to 36 s each on one H200.", "rough r²SCAN nudged elastic bands with twice the images, and their saddles and descents, in our DFT code, 2 runs (167 atoms): 32 to 35 s each on one H200.", "rough r²SCAN relaxations of a search, in our DFT code, 23 runs (168 atoms): 82 to 1,318 s each on 4 vCPUs (AMD EPYC, Intel Xeon).", "r²SCAN relaxation and single point, in our DFT code, 5 runs (167 atoms): 11 to 16 s each on one H200.", "single points in HSE06, DD-PBE0, HISS, with the search for lower states, in our DFT code, 13 runs (167 atoms): 34 to 46 s each on one H200.", "HSE06 relaxation and single point, in our DFT code, 5 runs (167 atoms): 18 to 30 s each on one H200.", "the whole cell's rough r²SCAN force constants, by finite differences, in our DFT code, 13 runs (167 atoms): 100 to 131 s each on one H200.", "r²SCAN saddle search and single point, in our DFT code, 8 runs (167 atoms): 12 to 17 s each on one H200.", "HSE06 saddle search and single point, in our DFT code, 7 runs (167 atoms): 23 to 48 s each on one H200.", "the molecule O₂ in each method, in our DFT code (2 atoms): 43 s on one H200.", "r²SCAN saddle search and single point, in our DFT code, 2 runs (167 atoms): 195 to 346 s each on 8 vCPUs (AMD EPYC, Intel Xeon).", "single points in HSE06, DD-PBE0, HISS, with the search for lower states, in our DFT code, 2 runs (167 atoms): 40 to 57 s each on one H100.", "HSE06 saddle search and single point, in our DFT code, 2 runs (167 atoms): 29 to 33 s each on one H100.", "the whole cell's rough r²SCAN force constants, by finite differences, in our DFT code, 2 runs (167 atoms): 112 to 124 s each on one H100."]}